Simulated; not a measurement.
{"series": "Defects on a site of O in bixbyite Sc2O3, at the charge +2", "what_changes": "the guest", "about": "These values are gathered from the members' own records, and the series may have further members that aren't given here. A pair of members is compared in the methods that have both. The methods disagree on it if two put it in opposite orders, each by more than any stated margin, and it's otherwise too close to tell if one is within that margin. Signs are counted likewise. A percentage is null where the mean size is within the margin. Agreement between methods doesn't show that they're right.", "quantities": [{"quantity": "the relaxation volume with the Fermi level tied to the conduction band's edge, in Å³", "methods_and_checks": ["Plane-wave PAW DFT, from supercells' stresses, with each method on its own lattice. Against measurements, and as a share of their mean size, HSE06 missed the volumes of 12 dopants in Si, Ge, GaAs and diamond by 20% on average, the pressure shifts of 16 levels in Si, Ge, GaAs and InP by 19%, and the traceless dipoles of 6 defects in Si and diamond by 26%, with every clear sign right. Most of those levels' shifts are largely the band's own. No other host was checked, and so no oxide or nitride."], "members": [{"member": "N on a site of O", "HSE06": 8.1, "DD-r²SCAN": 7.8, "r²SCAN": 8.1}, {"member": "a vacancy of O", "HSE06": 5.7, "DD-r²SCAN": 5.6, "r²SCAN": 5.8}], "agreement": {"margin": 0.7, "all methods": {"on_each_member's_sign": {"agree": 2, "disagree": 0}, "on_each_pair's_order": {"agree": 1, "disagree": 0}}, "DD-r²SCAN against HSE06": {"on_each_member's_sign": {"agree": 2, "disagree": 0}, "on_each_pair's_order": {"agree": 1, "disagree": 0}, "mean_difference": -0.2, "mean_absolute_difference_as_percent_of_the_mean_size": 2.9, "mean_absolute_difference_in_changes_between_members_as_percent_of_their_mean_size": 8.3}, "r²SCAN against HSE06": {"on_each_member's_sign": {"agree": 2, "disagree": 0}, "on_each_pair's_order": {"agree": 1, "disagree": 0}, "mean_difference": 0.05, "mean_absolute_difference_as_percent_of_the_mean_size": 0.7, "mean_absolute_difference_in_changes_between_members_as_percent_of_their_mean_size": 4.2}}}]}